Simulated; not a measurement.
{"formula": "LaScGa", "space_group": "Pnma", "property": "a calculation that gave no result", "of": {"calculation": "magnetocrystalline anisotropy", "settings": {"functional": "r2SCAN", "self-consistent": false}}, "method": {"name": "magnetocrystalline anisotropy, for the crystal as relaxed in r²SCAN", "program": "dft"}, "caution": "The crystal's structure or ground state is in some doubt; see the notes after the results.", "structure": {"cell": {"a": 8.091, "b": 4.644, "c": 8.345}, "sites": [["La", "4c", 0.0196, 0.25, 0.1655], ["Sc", "4c", 0.1426, 0.25, 0.5705], ["Ga", "4c", 0.2948, 0.25, 0.8849]], "relaxed_in": "r²SCAN", "starting_structure": "a guess, made by putting other elements into another crystal's structure, and relaxing or resizing it with learned potentials"}, "ground_state": {"method": "r²SCAN", "program": "dft", "energy_above_hull_meV_per_atom": 0, "magnetic_order": "antiferromagnetic"}, "notes_on_the_results": {"notes": ["The anisotropy is not settled, since the spins' response to spin–orbit coupling could not be solved.", "The remaining notes are on the crystal's structure and ground state.", "DFT often gives a metal weak moments that the real one lacks, so this one's may not be real."]}, "run_times": {"this_calculation": ["r²SCAN single point with force-theorem magnetic anisotropy, stopped by an error, 2 runs (12 atoms, 128 k-points, spin-polarised): 2.5 to 4.0 min each on 16 vCPUs (AMD EPYC)."]}}